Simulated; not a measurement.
{"what": "One Ar atom of 50 eV hits Si(100)-(2×1), with one F on each dimer atom, along the normal, as an ion from a plasma would", "aimed_at": "a point 0.1 Å from the middle of the widest gap between the top atoms", "series": "Other records change one of the energy, the projectile, the angle, the aim and the surface.", "method": "Born–Oppenheimer dynamics on r²SCAN forces from plane-wave PAW DFT in VASP, at a cutoff of 400 eV, with the PAW files Si_GW, H_GW, F_GW_new and Ar_GW, the Γ point, Gaussian smearing of 0.08 eV and no dipole correction. Our script moved the atoms by velocity Verlet, with a varying time step. The slab was relaxed in r²SCAN, to forces of 0.02 eV/Å, and starts at rest, with no thermal or zero-point motion. The Ar arrives as a neutral atom with 50 eV far from the surface, and stands for an ion that has been neutralised on its way in. The atoms at the slab's back are on weak springs, with friction and a mass of at least 16 daltons, so that they take up the shock as a deep solid would. Atoms over 6.1 Å to the side of the first contact have a weaker friction, which takes up what would have spread sideways, unless the projectile has touched them or they're off their sites. Spin-polarised states are tried as atoms come loose. They're also tried every 70 steps while a bond is broken. If a trial's state is lower, and the atom or group that gains the moment is loose, that gets the difference back as motion, having been pulled back by too high a state. Otherwise the difference is lost. Whatever comes clear of the slab is taken out of the cell, and its energy is corrected for the rest of its way by calculating it and the slab apart. The run ends 60 fs after the last atom had 1 eV or was on its way out, or at a limit of time or steps. It goes on for up to 510 fs after the hardest collision while a halogen, or a projectile heavier than He, is driven in and most of the energy is potential, since it may then rebound. If a bond has changed, an atom other than H is over 2 Å from its place, or the slab has gained or lost an atom, it's then relaxed with its back held, which is a sudden quench.", "surface": "The slab was cut from the bulk crystal, with 7 atomic layers and an H-capped back. The lowest 2 layers and their H are held. For this impact it was repeated sideways, to 2 times the area and thickened by 2.7 Å of its crystal. The cell is Si₁₄₄F₁₆H₃₂, over 236 Å², and 13.2 Å thick. Here only 64 atoms count as its back, and the rest are free.", "known_errors": "This is one trajectory, and no yield or mean. The first collision changes smoothly with the aim and the energy, but what leaves and what damage stays can change wholly with a shift of a few tenths of an Å, as a real surface's vibrations would bring. The surface is undamaged, where one under a plasma is soon disordered. The electrons stay in their ground state, so an ion's neutralisation energy and any heating of the electrons are left out. Along the part of its path that lies no more than 1 Å outside the slab, Lindhard and Scharff's formula puts the projectile's loss to them at 2.2 eV (4% of its energy), which is only a rough guide for so slow an atom. The usual cells' sizes and frictions were tested with the learned potential NEP89 and a ZBL repulsion, on 780 impacts of Ar at 25 to 75 eV on 13 surfaces, against cells of about 800 to 1,500 atoms, which for the amorphous ones were wider but no deeper. The projectile's fate was the same in 97%, and the energy that it kept differed by a mean 0.4% of the impact's. Where either cell lost an atom off its top, both lost as many in about 70%. The counts of broken bonds differed by 28% of their mean. This sort of impact hasn't been checked against measurements.", "depths": "Depths count down from the host's top, which is the highest atom of its own elements in the slab at rest, outside any loose molecule, and are negative above that. Bonds are judged by distance.", "first_atoms_near_the_line_of_flight_in_r²SCAN": [{"atom": "Si", "depth_Å": 1.2, "off_the_line_by_Å": 1.89, "bonded_to": "4 Si", "its_shortest_bond_Å": 2.35}, {"atom": "Si", "depth_Å": 2.46, "off_the_line_by_Å": 0.15, "bonded_to": "4 Si", "its_shortest_bond_Å": 2.37}, {"atom": "Si", "depth_Å": 3.85, "off_the_line_by_Å": 1.84, "bonded_to": "4 Si", "its_shortest_bond_Å": 2.37}, {"atom": "Si", "depth_Å": 6.64, "off_the_line_by_Å": 1.81, "bonded_to": "4 Si", "its_shortest_bond_Å": 2.34}], "outcome_in_r²SCAN": "The Ar hasn't left by the end, when it's 3.1 Å beneath the host's top, with 0.0 eV of kinetic energy. Knocked out through the back: Si. The impact reaches the slab's back, so the slab wasn't relaxed.", "the_trajectory_in_r²SCAN": {"fs": 543, "steps": 266, "the_projectile's_greatest_depth_Å": 3.51, "its_closest_approaches_Å": {"F": 2.7, "Si": 1.38}, "falls_to_a_lower_electronic_state": ["0.14 eV at 64 fs"], "what_came_clear": [{"what": "Si", "through": "the back", "clear_after_fs": 115, "from_depths_Å": [8.0], "kinetic_energy_far_away_eV": 23.63, "degrees_from_the_normal": 10, "cost_of_the_rest_of_its_way_when_taken_out_eV": 0.09}], "greatest_kinetic_energy_of_one_of_the_slab's_atoms_eV": {"Si": {"in_the_trajectory": 36.1, "from_a_head-on_collision_of_two_free_atoms": 48.48}, "F": {"in_the_trajectory": 0.26, "from_a_head-on_collision_of_two_free_atoms": 43.68}}, "where_the_energy_is_at_the_end_eV": {"the_motion_of_all_that_left": 23.63, "the_motion_of_all_that_stayed": 2.86, "potential_energy": 13.44, "taken_up_by_friction": 9.8, "lost_in_changes_of_electronic_state": 0.23, "lost_by_the_total's_error": 0.04}, "some_steps": {"columns": ["fs", "the projectile's depth, Å", "its kinetic energy, eV", "its nearest atom, Å", "the slab's kinetic energy, eV", "the potential energy, eV"], "rows": [[0.8, -3.39, 50.03, "F 3.28", 0.0, -0.03], [5.0, -2.74, 50.01, "F 2.96", 0.0, 0.01], [9.2, -2.09, 49.94, "F 2.76", 0.0, 0.1], [13.4, -1.44, 49.84, "F 2.70", 0.0, 0.22], [17.6, -0.79, 49.33, "Si 2.75", 0.01, 0.75], [21.8, -0.14, 47.09, "Si 2.33", 0.03, 2.95], [26.2, 0.51, 41.05, "Si 1.97", 0.3, 8.73], [31.1, 1.14, 24.95, "Si 1.44", 4.09, 21.04], [32.3, 1.26, 17.65, "Si 1.38", 8.37, 24.22], [84.7, 2.38, 0.35, "Si 2.97", 31.06, 17.8], [209.9, 3.41, 0.07, "Si 2.46", 6.27, 14.82], [377.9, 3.17, 0.03, "Si 3.08", 4.19, 14.05], [503.9, 3.18, 0.02, "Si 2.72", 2.63, 14.05]]}}, "the_hardest_collision": {"about": "The step with the greatest force on the projectile, before anything had left. Its potential energy counts from the slab at rest and the projectile far away, and is a single point in each method on r²SCAN's structures. ", "fs": 32.3, "depth_Å": 1.26, "nearest_atom": "Si", "distance_Å": 1.38, "r²SCAN_force_eV_per_Å": 68.4, "the_projectile's_kinetic_energy_eV": 17.65, "potential_energy_eV": {"r²SCAN": 24.22, "r²SCAN+rVV10": 24.05, "PBEsol": 23.18, "RPBE": 24.72}, "the_methods'_spread": "1.54 eV, which is 3% of the impact's energy"}, "starting_structure": {"about": "36 atoms at and beneath the first contact, relaxed in r²SCAN. All places are in Cartesian Å, with x and y from the aim, and z from the host's top. The line of flight crosses x = y = 0 at z = 0.00.", "cell": [[10.872, 10.872, 0.0], [-10.872, 10.872, 0.0], [0.0, 0.0, 27.2]], "r²SCAN_gap_on_these_k-points_eV": 1.16, "atoms": ["F -0.28 2.86 1.52", "F -2.99 0.14 1.52", "F 2.69 -0.11 1.51", "F -0.03 -2.82 1.51", "Si 3.08 -0.49 0.00", "Si 0.36 -3.20 0.00", "Si -0.65 3.24 0.00", "Si -3.37 0.52 0.00", "Si 4.79 -2.20 0.00", "Si 2.07 -4.92 0.00", "Si -2.36 4.95 0.00", "Si -5.08 2.23 0.00", "Si -1.56 1.43 -1.19", "Si 1.16 4.15 -1.19", "Si -4.28 -1.29 -1.19", "Si 1.27 -1.40 -1.20", "Si 3.99 1.32 -1.20", "Si -1.44 -4.12 -1.20", "Si 3.88 -4.00 -1.20", "Si -0.14 0.02 -2.46", "Si 2.57 2.74 -2.46", "Si -2.86 -2.70 -2.46", "Si 2.58 -2.70 -2.67", "Si -2.86 2.73 -2.67", "Si 5.30 0.01 -2.67", "Si -0.14 -5.42 -2.67", "Si 1.22 1.37 -3.85", "Si -1.50 -1.34 -3.85", "Si 3.94 -1.35 -4.00", "Si 1.22 -4.06 -4.00", "Si -1.50 4.09 -4.00", "Si -4.22 1.37 -4.00", "Si 2.55 0.04 -5.28", "Si -0.16 -2.68 -5.28", "Si -0.12 2.71 -5.28", "Si -2.83 -0.01 -5.28"]}, "run_times": ["r²SCAN relaxation in VASP (192 atoms): 1,748 s on 32 vCPUs (AMD EPYC).", "single points of a free atom or molecule in VASP, in several spin states (r²SCAN), 2 runs (1 atoms): 32 to 36 s each on 16 vCPUs (AMD EPYC, Intel Xeon).", "a leg of a r²SCAN trajectory in VASP, 7 runs (193 atoms): 6,376 to 9,416 s each on 32 vCPUs (AMD EPYC, Intel Xeon).", "single points in VASP (r²SCAN, r²SCAN+rVV10, PBEsol, RPBE), 2 runs (192 to 193 atoms): 603 to 723 s each on 32 vCPUs (Intel Xeon).", "single points of a free atom or molecule in VASP, in several spin states (r²SCAN, r²SCAN+rVV10, PBEsol, RPBE) (1 atoms): 54 s on 16 vCPUs (AMD EPYC).", "r²SCAN single point in VASP, with Bader's charges by critic2 (192 atoms): 302 s on 32 vCPUs (Intel Xeon)."]}